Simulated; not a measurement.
{"property": "nucleation of a metal on a surface: a small cluster, flat against heaped", "metal": "Ti", "atoms": 6, "substrate": "bare θ-TaN(0001), ending in Ta", "series": ["Ti clusters on bare θ-TaN(0001), ending in Ta, by the number of atoms", "Clusters of 6 atoms on bare θ-TaN(0001), ending in Ta, by the metal", "Clusters of 6 Ti atoms, by the substrate"], "slab": "The slab was cut from the bulk crystal, with 7 atomic layers, and Ta outermost on both sides. The lowest 3 are held at the bulk's places. Its cell has 84 atoms. θ-TaN has the structure of WC, and isn't the usual hexagonal phase, ε. Barrier films are mostly cubic or amorphous.", "method": "Plane-wave PAW DFT, with a dipole correction, a 3×3 k-mesh and 0.15 eV of Gaussian smearing, from which the energies are extrapolated to none. PBEsol (cutoff 510 eV) chose the structures. r²SCAN+rVV10 (510 eV) and RPBE (510 eV) relaxed those again wherever they give a value, with no wider search. All are on r²SCAN+rVV10's lattice. In the DFT code each final energy had a search for lower electronic states with collinear spins, which doesn't try every magnetic order. There is no spin–orbit, zero-point or thermal term, and no vibrations were calculated. The free atom is in each method's lowest state, which needn't be the real atom's.", "search": "The learned potentials PET-MAD-S v1.6.0 and PET-OMat-S v1.0.0 (with D3) and a third one relaxed 490 random, grown and altered starts, and any that split or came within 4.3 Å of its periodic image was dropped. PBEsol at 450 eV on a 2×2 k-mesh shifted off Γ began to relax 19 of their low structures, and went on with 6, of which 2 had the full settings. A potential also chose some of the relaxations' steps, but every structure here ends on DFT's own forces (at most 0.06 eV/Å, or 0.08 in the other relaxed methods).", "definitions": "A cluster is heaped if an atom sits on top of others, or stands over 1.2 Å above one and clearly further from the slab, so an upright one counts. Any other is called flat, and can be tilted, puckered or even three-dimensional. Either may be a saddle. One under which a bond of the slab has parted counts apart, as reacted. Reactions, alloying and defects weren't searched for. But for their difference, the energies are of the lower of flat and heaped, and a positive binding is a gain.", "known_errors": "This method missed our own marks against measurements. In r²SCAN+rVV10, dimers' binding on metals had a median error of 47% (0.09 eV; always guessing the measured median gives 34%), too strong in 6 of 14, with the right sign in 10 of 11 changes over 0.1 eV. Lone atoms' binding, nearly all on metals, had a median error of 26% (0.53 eV; always guessing the measured median gives 15%), too strong in 21 of 26, with the right sign in 48 of 62 changes over 0.1 eV. Whether the flat cluster of six is the lower gave the observed wetting in 50 of 59 pairs, and wrongly said 'wets' in 9 and 'does not wet' in 0, while guessing that metals alone are wetted gets 50. No nitride, silica or passivated face was among these. A search of twice the effort from another seed, on 25 random pairs of this sort, ended over 0.1 eV lower for 8 of 129 structures and as much higher for 1 (by at most 1.2 eV, or 11% of that one's binding against free atoms). It found 6 forms that the first hadn't, and missed 3. With a denser mesh (and a metal one layer thicker) or a wider sheet, the binding per atom of 12 clusters of four against free atoms moved by at most 0.09 eV (2%). Heaped less flat moved by at most 0.11 eV (10% of its mean size), but for one case whose new search missed the lowest heap, by 2.0 eV.", "doubts": ["Some of these results are doubtful; see the notes after them."], "energies_eV": {"heaped less flat, for the whole cluster (positive if flat is lower)": {"PBEsol": 1.33, "r²SCAN+rVV10": 1.53, "RPBE": 1.1}, "binding per atom, against lone adatoms": {"PBEsol": 0.17, "r²SCAN+rVV10": -0.15, "RPBE": -0.01}, "binding of the last atom, against a lone adatom": {"PBEsol": -0.03, "r²SCAN+rVV10": -0.26, "RPBE": -0.25}, "energy per atom over the bulk metal": {"PBEsol": -0.02, "r²SCAN+rVV10": -0.2, "RPBE": -0.04}, "binding per atom, against free atoms": {"PBEsol": 5.85, "r²SCAN+rVV10": 5.08, "RPBE": 4.85}, "binding against two clusters, of 4 and 2 atoms": {"PBEsol": 0.18, "r²SCAN+rVV10": 0.18, "RPBE": 0.03}, "binding against two clusters, of 3 and 3 atoms": {"PBEsol": -0.25, "r²SCAN+rVV10": -0.38, "RPBE": -0.55}}, "agreement_on_the_sign": {"heaped less flat, for the whole cluster (positive if flat is lower)": "all 3 methods agree", "binding per atom, against lone adatoms": "the methods disagree"}, "structures_in_PBEsol": {"surface_cell_ang": [[10.15, 0.0], [-5.07, 8.79]], "flat": {"shape": "planar", "raised_atoms": 0, "distances_between_neighbours_ang": [2.4, 2.63, 2.64, 2.78, 2.79, 2.83, 2.83, 2.99, 3.43, 3.47], "each_atom's_nearest_in_the_slab_ang": ["Ta 2.69, Ta 2.76, Ta 2.85", "Ta 2.59, Ta 2.83, Ta 2.85", "Ta 2.69, Ta 2.76, Ta 2.86", "Ta 2.73, Ta 2.76, Ta 2.82", "Ta 2.73, Ta 2.77, Ta 2.82", "Ta 2.92, Ta 3.17, Ta 3.18"], "heights_over_the_clean_slab's_highest_atom_but_H_ang": [2.18, 2.17, 2.18, 2.18, 2.18, 2.56], "largest_move_of_a_slab_atom_but_H_ang": 0.05, "atoms'_Hirshfeld_moments_muB": [0.0, 0.0, 0.0, 0.0, 0.0, 0.0], "moment_of_the_cell_muB": 0.0, "work_function_eV": 3.11, "binding_within_the_cluster_lifted_off_and_frozen_eV": 14.57, "binding_of_that_frozen_cluster_to_the_slab_eV": 20.51, "distance_to_its_periodic_image_ang": 5.2, "atoms_from_its_middle_ang": ["Ti 0.54 -2.79 -0.06", "Ti 2.57 0.02 -0.07", "Ti 0.54 2.78 -0.06", "Ti -1.93 1.49 -0.06", "Ti -1.93 -1.49 -0.06", "Ti 0.21 -0.01 0.32"], "nearest_slab_atoms_ang": ["Ta 3.95 0.00 -2.26", "Ta 1.42 1.45 -2.23", "Ta 1.42 -1.44 -2.22", "Ta -1.17 -2.97 -2.23", "Ta -1.17 2.97 -2.23", "Ta -1.16 0.00 -2.26", "Ta -3.70 -1.47 -2.25", "Ta -3.70 1.47 -2.25", "Ta 1.40 -4.42 -2.24", "Ta 1.40 4.42 -2.24"]}, "heaped": {"shape": "three-dimensional", "raised_atoms": 1, "distances_between_neighbours_ang": [2.21, 2.57, 2.67, 2.67, 2.69, 2.69, 2.85, 2.85, 3.11, 3.12, 3.35, 3.37], "each_atom's_nearest_in_the_slab_ang": ["Ta 2.70, Ta 2.83, Ta 2.92", "Ta 2.76, Ta 2.77, Ta 2.93", "Ta 2.60, Ta 2.92, Ta 2.93", "Ta 2.76, Ta 2.77, Ta 2.94", "Ta 4.26", "Ta 2.70, Ta 2.83, Ta 2.92"], "heights_over_the_clean_slab's_highest_atom_but_H_ang": [2.24, 2.24, 2.19, 2.24, 3.99, 2.23], "largest_move_of_a_slab_atom_but_H_ang": 0.06, "bader_charge_e": 1.78, "atoms'_Hirshfeld_moments_muB": [-0.6, 0.1, 0.0, 0.1, 0.5, -0.6], "moment_of_the_cell_muB": -0.5, "work_function_eV": 3.21, "binding_within_the_cluster_lifted_off_and_frozen_eV": 16.54, "binding_of_that_frozen_cluster_to_the_slab_eV": 17.21, "distance_to_its_periodic_image_ang": 5.5, "atoms_from_its_middle_ang": ["Ti 2.79 -0.73 -0.28", "Ti 0.38 -1.92 -0.28", "Ti 0.68 1.18 -0.33", "Ti -1.85 -0.63 -0.28", "Ti 0.04 0.06 1.47", "Ti -2.03 2.05 -0.29"], "nearest_slab_atoms_ang": ["Ta 1.35 2.35 -2.55", "Ta -1.20 0.83 -2.55", "Ta 1.31 -0.62 -2.54", "Ta -1.23 -2.13 -2.52", "Ta -3.76 2.31 -2.51", "Ta 3.88 -2.10 -2.51", "Ta -1.19 3.77 -2.49", "Ta 3.86 0.85 -2.49", "Ta 1.36 -3.59 -2.49", "Ta -3.79 -0.61 -2.48"]}}, "lone_adatom": {"binding_against_the_free_atom_eV": {"PBEsol": 5.67, "r²SCAN+rVV10": 5.23, "RPBE": 4.86}, "in_PBEsol": {"each_atom's_nearest_in_the_slab_ang": ["Ta 2.69, Ta 2.70, Ta 2.70"], "heights_over_the_clean_slab's_highest_atom_but_H_ang": [2.05], "largest_move_of_a_slab_atom_but_H_ang": 0.04, "bader_charge_e": 0.48, "atoms'_Hirshfeld_moments_muB": [1.5], "moment_of_the_cell_muB": 1.7, "work_function_eV": 4.07}}, "free_atom's_unpaired_electrons": {"PBEsol": 4.0, "r²SCAN+rVV10": 4.0, "RPBE": 3.7}, "bulk_metal_cohesive_energy_eV": {"PBEsol": 5.82, "r²SCAN+rVV10": 4.88, "RPBE": 4.81}, "clean_slab_in_PBEsol": {"work_function_eV": 5.13}, "other_runs": "Those of the lone adatom, the clean slab and the other references are in this pair's record of two atoms, and each smaller cluster's in its own.", "notes_on_the_results": {"doubts": ["With 6 Ti a learned potential gave a lower structure that came too near its periodic image, such as an endless chain, so a larger cell may hold a lower and longer shape.", "The program questioned the state or energy of the clean slab in r²SCAN+rVV10 (lower_energy_magnetic_state, unconfirmed_state).", "The clean slab is magnetic in r²SCAN+rVV10, which may be an artefact, and the energies there include whatever of that magnetism the metal quenches."]}, "run_times": ["relaxations with a learned potential, and not DFT, 5 runs (90 atoms): 1 to 39 s each on one shared H100.", "search for a cluster's structures on the learned potential PET-MAD-S v1.6.0 (90 atoms): 494 s on 8 vCPUs (AMD EPYC).", "search for a cluster's structures on the learned potential PET-OMat-S v1.0.0 (90 atoms): 503 s on 8 vCPUs (AMD EPYC).", "PBEsol points of a first look at a cluster, in the DFT code, 8 runs (90 atoms): 236 to 449 s each on 8 vCPUs (AMD EPYC, Intel Xeon).", "PBEsol points of a first look at a cluster (first steps chosen on PET-OMat-S v1.0.0, corrected to them), in the DFT code, 4 runs (90 atoms): 291 to 1,236 s each on 8 vCPUs (AMD EPYC).", "PBEsol points of a first look at a cluster (first steps chosen on PET-MAD-S v1.6.0, corrected to them), in the DFT code, 7 runs (90 atoms): 285 to 1,130 s each on 8 vCPUs (AMD EPYC, Intel Xeon).", "PBEsol points that relax a cluster, in the DFT code (90 atoms): 145 s on 8 vCPUs (AMD EPYC).", "PBEsol points that relax a cluster (first steps chosen on PET-OMat-S v1.0.0, corrected to them), in the DFT code (90 atoms): 549 s on 8 vCPUs (Intel Xeon).", "PBEsol points that relax a cluster (first steps chosen on PET-MAD-S v1.6.0, corrected to them), in the DFT code, 2 runs (90 atoms): 582 to 608 s each on 8 vCPUs (AMD EPYC, Intel Xeon).", "PBEsol points that relax a cluster, with the search for lower states (first steps chosen on PET-MAD-S v1.6.0, corrected to them), in the DFT code, 2 runs (90 atoms): 2,485 to 2,942 s each on 16 vCPUs (AMD EPYC, AMD EPYC 9755).", "r²SCAN+rVV10 points that relax a cluster, with the search for lower states (first steps chosen on PET-MAD-S v1.6.0, corrected to them), in the DFT code, 2 runs (90 atoms): 5,859 to 7,437 s each on 16 vCPUs (AMD EPYC).", "RPBE points that relax a cluster, with the search for lower states (first steps chosen on PET-MAD-S v1.6.0, corrected to them), in the DFT code, 2 runs (90 atoms): 920 to 1,999 s each on 16 vCPUs (AMD EPYC, AMD EPYC 9R45).", "PBEsol single points of a cluster lifted off its slab, with the search for lower states, in the DFT code, 2 runs (6 atoms): 190 to 229 s each on 8 vCPUs (AMD EPYC, Intel Xeon)."]}